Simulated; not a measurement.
{"material": "I4/mmm Pt₂Si(101) on Pnma MoO₃(100)", "family": "metals on semiconductors and insulators", "design": {"substrate": "MoO3", "film": "Pt2Si", "fit": 1}, "method": "One abrupt interface between two stoichiometric slabs in vacuum, at 0 K, with the film strained to the substrate. Indices are on the axes of each space group's standard setting. Each crystal was relaxed beforehand in r²SCAN+rVV10 in VASP. The learned potential PET-MAD ranked its faces and endings, and with D3 chose the arrangement, and but for magnetic metals and some other magnets set the film's thinning and inner displacements and each slab's far face, which DFT holds as they are. r²SCAN+rVV10 in our DFT code (PAW, 480 eV, dipole correction) relaxed up to 6 Å on each side of the interface, and the same atoms of each slab alone, for up to three pairs of endings. The values are those of the pair with the highest work of separation less the cost of its two cuts, which is the potential's less what the bare slabs gain in DFT. Band edges are those of the unstrained bulk crystals in HSE06, plus any spin–orbit shift from r²SCAN in VASP, lined up by the atoms' potentials in each slab's middle, and followed to the interface along any field there.", "check_against_measurements": {"summary": "The barriers were compared with published measurements on 249 pairs, whatever face was measured and with a pair's two barriers related by its measured gap, and were 0.45 eV off for electrons and 0.53 for holes (root mean square), with the largest misses on wide gaps. Their differences between two substrates under one metal beat predicting none, though for electrons only narrowly without the gaps of over 5 eV, but those between two metals on one substrate didn't: they were 0.44 eV off against 0.38, though 70% of those measured at 0.2 eV or more had the right sign. The works were compared with those of 62 pairs, mostly from liquid drops on ceramics or glass and then raised by 28% (the median by which the solid metals' calculated surface energies exceed their liquids' measured surface tensions), and were 0.76 J/m² too high on average, most of all on nitrides, SiC and diamond, and their differences were worse than predicting none (1.04 against 0.54 J/m²). The dipole is unchecked. Where two metals' barriers were calculated to differ by 0.65 eV or more, the measured difference was typically a third of that, so a ranking of metals is the calculation's, and may not hold in real contacts. The 25 electron barriers that were calculated at 0.6 eV or less, with 1.5 eV or more for holes, were 0.5 eV too low on average. About a fifth of the library was added after this comparison: most of its magnets, ordered alloys and semimetals, every crystal of over 24 atoms, and those with Pr, Nd or a noble gas. Eleven electron barriers with those metals, seven of them Cr's, were then 0.77 eV off, or 0.43 without Cr on BN, which was 2.2 eV too low. Three more were stopped unfinished.", "properties": {"electron barrier": {"bar": "missed, with an error in a change of substrate of 0.63 eV, against a bar of 0.40 and 1.31 for predicting no change", "least_change_taken_as_resolved": "0.65 eV"}, "hole barrier": {"bar": "missed, with an error in a change of substrate of 0.80 eV, against a bar of 0.40 and 1.71 for predicting no change", "least_change_taken_as_resolved": "0.8 eV"}}, "failed": {"a barrier's change between two metals on one substrate": "an error of 0.44 eV, against a bar of 0.40 and 0.38 for predicting no change", "work of separation": "an error in a change of 1.04 J/m², against a bar of 0.45 and 0.54 for predicting no change"}}, "known_limit": "Against measurements of liquid metals on crystals with a gap, this method's works of separation did worse than predicting no change. They are those of ideal, clean faces, and can be many times the measured ones, above all on diamond, SiC and nitrides.", "warnings": ["Nothing tests whether the two crystals would react, or whether this interface could be grown. Other faces, endings or oxygen contents can give very different values."], "caution": "Some of these results are doubtful; see the notes after them.", "substrate": {"formula": "MoO3", "space_group": "Pnma", "lattice_lengths_A": [13.616, 3.687, 3.901], "face": "(100)", "cells_in_the_ending": 1, "outer_planes_before_relaxing": "O, MoO at 1.8 Å, O at 2.2 Å", "hse06_gap_eV": 3.2, "r2scan_rvv10_gap_without_spin_orbit_coupling_eV": 2.25, "spin_orbit_coupling_included": true, "bare_ionisation_energy_eV": 9.54, "bare_electron_affinity_eV": 6.34}, "film": {"formula": "Pt2Si", "space_group": "I4/mmm", "lattice_lengths_A": [3.938, 3.938, 5.954], "face": "(101)", "cells_in_the_ending": 1, "outer_planes_before_relaxing": "Pt, Si at 0.8 Å, Pt at 1.6 Å", "note": "The lattice lengths are the unstrained crystal's, and the bare levels the strained film's.", "bare_work_function_eV": 5.13}, "fit": "2 cells of Pt₂Si(101) on 2 of MoO₃(100), with [010] along [001], in 28.8 Å² and 72 atoms; the film is strained by +3.3% and −0.9% in the plane and −0.9% along its normal", "values": {"electron_barrier_eV": 0.27, "hole_barrier_eV": 2.93, "work_of_separation_J_per_m2": 0.66, "shortest_distance_across_A": 1.67, "interface_dipole_eV": -1.48}, "standard_errors": {"electron_barrier_eV": 0.2, "hole_barrier_eV": 0.2, "interface_dipole_eV": 0.2}, "definitions": {"electron_barrier_eV": "The substrate's conduction edge less the Fermi level.", "hole_barrier_eV": "The Fermi level less the substrate's valence edge.", "work_of_separation_J_per_m2": "The energy to part the interface into two relaxed slabs, with the film still strained.", "shortest_distance_across_A": "The shortest distance between an atom of the substrate and one of the film.", "interface_dipole_eV": "How far joining raises the film's levels against the substrate's, from where a common vacuum level puts them.", "standard_errors": "Rough allowances for tied endings, a field in a slab, charge in r²SCAN's bands or a semimetal's gap on the k-mesh. They aren't statistical, and leave out the method's own error."}, "search": ["the learned potential PET-MAD, with D3's dispersion, relaxed 32 placings, and has a work of separation of 0.86 J/m² for this one", "MoO₃ ends, before relaxing and in one cell of its face, in O, MoO at 1.8 Å, O at 2.2 Å", "Pt₂Si ends, before relaxing and in one cell of its face, in Pt, Si at 0.8 Å, Pt at 1.6 Å"], "other_endings": [], "bonding": "shortest distance across 1.67 Å (Si–O, the film's atom first); contacts within 1.17 times their covalent radii and 0.7 Å of both atoms' shortest: Si–O 3.5 per nm² at 1.67 Å, Pt–O 3.5 per nm² at 2.27 Å", "structure": {"cell_A": [[0.0, 3.901, 0.0], [-7.374, 0.0, 0.0], [0.0, 0.0, 46.08]], "symbols": "O Mo O O O O Mo O O Mo O O O O Mo O O Mo O O O O Mo O O Mo O O O O Mo O O Mo O O O O Mo O O Mo O O O O Mo O Pt Si Pt Pt Si Pt Pt Si Pt Pt Si Pt Pt Si Pt Pt Si Pt Pt Si Pt Pt Si Pt", "substrate_atoms": 48, "positions_from_the_learned_potential_A": [[-2.77, 0.11, 6.65], [-2.77, 0.28, 8.31], [-2.77, 2.02, 8.53], [-0.93, 3.89, 8.85], [-2.77, 0.0, 10.69], [-0.93, 1.88, 10.99], [-0.92, 3.61, 11.22], [-0.92, 3.77, 12.88], [-2.77, 1.82, 13.48], [-2.77, 1.65, 15.14], [-2.77, 3.82, 15.36], [-0.92, 1.95, 15.67], [-2.77, 1.95, 17.49], [-0.92, 0.08, 17.8], [-0.92, 2.25, 18.02], [-0.92, 2.08, 19.69], [-2.77, 0.13, 20.28], [-2.78, 0.29, 21.94], [-2.76, 2.03, 22.19], [-0.93, 0.01, 22.57], [-2.76, 0.02, 24.36], [-0.92, 1.88, 24.66], [-0.92, 3.6, 24.7], [-0.79, 3.84, 26.51], [-6.45, 0.11, 6.65], [-6.45, 0.28, 8.31], [-6.46, 2.02, 8.53], [-4.61, 3.89, 8.85], [-6.46, 0.0, 10.69], [-4.61, 1.88, 10.99], [-4.61, 3.61, 11.22], [-4.61, 3.77, 12.88], [-6.45, 1.82, 13.48], [-6.45, 1.65, 15.14], [-6.45, 3.82, 15.36], [-4.61, 1.95, 15.67], [-6.45, 1.95, 17.49], [-4.61, 0.08, 17.8], [-4.61, 2.25, 18.02], [-4.61, 2.08, 19.69], [-6.45, 0.13, 20.28], [-6.44, 0.3, 21.94], [-6.46, 2.04, 22.18], [-4.6, 0.01, 22.52], [-6.45, 0.02, 24.28], [-4.6, 1.9, 24.64], [-4.62, 3.64, 24.8], [-4.71, 3.83, 26.51], [-2.9, 3.9, 39.43], [-4.17, 1.95, 39.01], [-1.64, 1.94, 38.05], [-4.06, 1.94, 36.49], [-1.64, 1.95, 35.65], [-2.92, 3.9, 34.87], [-1.78, 1.95, 33.23], [-3.01, 3.9, 32.44], [-4.28, 1.95, 31.69], [-3.1, 3.9, 30.06], [-4.24, 1.95, 29.22], [-1.6, 1.94, 29.01], [-6.59, 1.95, 39.43], [-0.49, 3.9, 39.01], [-5.32, 3.9, 38.05], [-0.37, 3.9, 36.49], [-5.33, 3.9, 35.65], [-6.61, 1.94, 34.87], [-5.47, 3.9, 33.23], [-6.75, 1.95, 32.43], [-0.62, 3.9, 31.58], [-6.6, 1.94, 30.1], [-0.55, 0.0, 28.17], [-5.53, 0.0, 28.53]], "relaxed_positions_A": [[-2.77, 0.11, 6.65], [-2.77, 0.28, 8.31], [-2.77, 2.02, 8.53], [-0.93, 3.89, 8.85], [-2.77, 0.0, 10.69], [-0.93, 1.88, 10.99], [-0.92, 3.61, 11.22], [-0.92, 3.77, 12.88], [-2.77, 1.82, 13.48], [-2.77, 1.65, 15.14], [-2.77, 3.82, 15.36], [-0.92, 1.95, 15.67], [-2.77, 1.95, 17.49], [-0.92, 0.08, 17.8], [-0.92, 2.25, 18.02], [-0.92, 2.08, 19.69], [-2.77, 0.13, 20.28], [-2.75, 0.29, 21.95], [-2.72, 2.04, 22.16], [-0.91, 0.02, 22.57], [-2.73, 0.02, 24.29], [-0.91, 1.93, 24.74], [-0.89, 3.7, 24.75], [-0.76, 3.87, 26.57], [-6.45, 0.11, 6.65], [-6.45, 0.28, 8.31], [-6.46, 2.02, 8.53], [-4.61, 3.89, 8.85], [-6.46, 0.0, 10.69], [-4.61, 1.88, 10.99], [-4.61, 3.61, 11.22], [-4.61, 3.77, 12.88], [-6.45, 1.82, 13.48], [-6.45, 1.65, 15.14], [-6.45, 3.82, 15.36], [-4.61, 1.95, 15.67], [-6.45, 1.95, 17.49], [-4.61, 0.08, 17.8], [-4.61, 2.25, 18.02], [-4.61, 2.08, 19.69], [-6.45, 0.13, 20.28], [-6.43, 0.3, 21.95], [-6.46, 2.04, 22.15], [-4.59, 0.05, 22.48], [-6.44, 0.01, 24.25], [-4.58, 1.94, 24.66], [-4.59, 3.74, 24.83], [-4.66, 3.87, 26.53], [-2.99, 3.88, 39.49], [-4.26, 1.93, 39.08], [-1.72, 1.93, 38.11], [-4.14, 1.93, 36.56], [-1.73, 1.93, 35.72], [-3.0, 3.88, 34.93], [-1.87, 1.93, 33.3], [-3.09, 3.88, 32.5], [-4.37, 1.93, 31.74], [-3.15, 3.88, 30.13], [-4.32, 1.93, 29.28], [-1.71, 1.93, 28.98], [-6.67, 1.93, 39.49], [-0.57, 3.88, 39.08], [-5.41, 3.88, 38.11], [-0.46, 3.88, 36.56], [-5.41, 3.88, 35.72], [-6.69, 1.93, 34.93], [-5.55, 3.88, 33.3], [-6.84, 1.93, 32.49], [-0.68, 3.88, 31.66], [-6.71, 1.93, 30.15], [-0.58, -0.02, 28.23], [-5.58, -0.02, 28.6]], "largest_force_eV_per_A": 0.077}, "notes_on_the_results": {"warnings": ["The Fermi level has reached r²SCAN's own conduction band, whose carriers hold it back, so the barriers are less sure. The edges are read just behind the relaxed atoms."]}, "run_times": ["structure search with the learned potential PET-MAD and D3 (72 atoms): 147 s on 16 vCPUs (AMD EPYC).", "r²SCAN+rVV10 potentials and edges of a bulk crystal in our DFT code (16 atoms): 6 s on 16 vCPUs (AMD EPYC).", "HSE06 band edges of a bulk crystal in our DFT code (16 atoms): 13 s on 16 vCPUs (Intel Xeon).", "r²SCAN+rVV10 relaxation of a slab in our DFT code, 3 runs (24 to 72 atoms): 33 to 155 s each on 16 vCPUs (AMD EPYC, Intel Xeon).", "r²SCAN+rVV10 single point of a slab in our DFT code, 3 runs (24 to 72 atoms): 25 to 119 s each on 16 vCPUs (AMD EPYC, Intel Xeon)."]}